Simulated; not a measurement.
{"formula": "MnGe", "space_group": "P6_3/mmc", "property": "plasma frequency and Fermi velocity", "method": {"name": "r²SCAN", "program": "The DFT code and BoltzTraP2 26.3.1", "known_error": "In our tests on 28 metals, its plasma frequencies missed the measured ones by 13% in the median and were mostly too high, most of all in the magnets Fe and FeSn, at 1.7 and 2.6 times the measured."}, "notes": ["BoltzTraP2 interpolated the bands from 505 irreducible k-points. The sums over the Fermi surface are at 300 K, without spin–orbit coupling. The plasma frequency is Drude's, unscreened. All electrons are taken to have one mean free path λ, which isn't calculated. Correlations that make electrons heavier are left out.", "These are the figures of the magnetic order that is given, and can change much with that order.", "The remaining notes are on the crystal's structure and ground state.", "r²SCAN can give a metal moments that are too large, or that the real one lacks, and can choose the wrong order.", "r²SCAN's large moments on Mn made several metals' volumes over 5% too large in our tests."], "values": {"plasma_frequency_eV": 5.7, "rms_fermi_velocity_1e5_m_per_s": 8.71, "resistivity_times_mean_free_path_1e-16_ohm_m2": 13.8, "lowest_plasma_frequency_eV": 5.14, "highest_plasma_frequency_eV": 5.97, "resistivity_times_mean_free_path_along_best_axis_1e-16_ohm_m2": 12.7, "resistivity_times_mean_free_path_along_worst_axis_1e-16_ohm_m2": 16.4, "spin_polarisation_of_current_percent": 61}, "structure": {"cell": {"a": 3.587, "c": 5.846}, "sites": [["Mn", "2a", 0, 0, 0], ["Ge", "2c", "1/3", "2/3", 0.25]], "relaxed_in": "r²SCAN", "starting_structure": "a guess, made by putting other elements into another crystal's structure, and relaxing or resizing it with learned potentials"}, "ground_state": {"method": "r²SCAN", "program": "dft", "energy_above_hull_meV_per_atom": 30, "magnetic_order": "ferromagnetic"}, "notes_on_the_results": {"notes": ["The plasma frequency is 5.97 eV in the ab plane and 5.14 along c, with a root mean square of 5.70.", "The resistivity times λ is 12.7 × 10⁻¹⁶ Ω m² in the ab plane and 16.4 along c, with a harmonic mean of 13.8.", "The mean plasma frequency is 5.12 eV for the majority spin and 2.51 eV for the minority spin, which add in squares. In these sums the two spins have 0.17 and 0.10 states per eV and atom, with root-mean-square velocities of 9.94 and 6.22 × 10⁵ m/s. With one relaxation time, the current's spin polarisation is 61%, in favour of the majority spin.", "The remaining notes are on the crystal's structure and ground state.", "The crystal's relaxation began in space group Cmcm with 4 atoms in the primitive cell, and ended within 0.03 Å of the higher symmetry of space group P6_3/mmc."]}, "run_times": {"this_property": ["r²SCAN single point with band energies, 3 runs (4 atoms, 3,456 k-points, spin-polarised): from 13 s (bands at 320 k-points) to 15 s (bands at 505 k-points) on 16 vCPUs (AMD EPYC), summing to 42 s.", "BoltzTraP2, band interpolation and Boltzmann transport, 2 runs (4 atoms, 8 bands): 11 s (505 irreducible k-points) and 15 s (200 irreducible k-points) on 4 vCPUs (AMD EPYC).", "Together these used 13 vCPU-minutes."]}}